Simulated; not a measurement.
{"formula": "Ba2Mn2P2N", "space_group": "C2/m", "property": "altermagnetism and spin splitting", "method": {"name": "r²SCAN", "program": "dft", "known_error": "Its classing of a given order agreed with a second analysis for all 137 antiferromagnets in our tests, so it is as sure as the calculated order and structure."}, "notes": ["The remaining notes are on the crystal's structure and ground state.", "r²SCAN can give a metal moments that are too large, or that the real one lacks, and can choose the wrong order."], "structure": {"cell": {"a": 11.709, "b": 3.996, "c": 7.532, "beta": 122.07}, "sites": [["Ba", "4i", 0.4461, 0, 0.6933], ["Mn", "4i", 0.1809, 0, 0.0683], ["P", "4i", 0.1953, 0, 0.7544], ["N", "2a", 0, 0, 0]], "relaxed_in": "r²SCAN", "starting_structure": "a guess, made by putting other elements into a known structure and scaling its cell"}, "values": {"is_altermagnet": false, "largest_spin_moment_within_a_sphere_μB": 2.99}, "ground_state": {"method": "r²SCAN", "program": "dft", "energy_above_hull_meV_per_atom": 0, "magnetic_order": "antiferromagnetic"}, "notes_on_the_results": {"notes": ["In the calculated order, spins are opposed in all of the Mn–Mn pairs at 3.07 Å and in all at 3.79 Å. The real crystal's pattern can be another.", "It isn't an altermagnet, since a translation takes one spin's atoms to the other's, which makes the two spins' bands the same at every k-point. None of the orders that were searched is one."]}}